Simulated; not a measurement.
{"material": "P-3m1 Co₂AlSi₂(01-11) on R-3m GeSb₂Te₄(0001)", "family": "metals on semiconductors and insulators", "design": {"substrate": "GeSb2Te4", "film": "Co2AlSi2", "fit": 1}, "method": "One abrupt interface between two stoichiometric slabs in vacuum, at 0 K, with the film strained to the substrate. Indices are on the axes of each space group's standard setting. Each crystal was relaxed beforehand in r²SCAN+rVV10 in VASP. The learned potential PET-MAD ranked its faces and endings, and with D3 chose the arrangement, and but for magnetic metals and some other magnets set the film's thinning and inner displacements and each slab's far face, which DFT holds as they are. r²SCAN+rVV10 in our DFT code (PAW, 480 eV, dipole correction) relaxed up to 6 Å on each side of the interface, and the same atoms of each slab alone, for up to three pairs of endings. The values are those of the pair with the highest work of separation less the cost of its two cuts, which is the potential's less what the bare slabs gain in DFT. Band edges are those of the unstrained bulk crystals in HSE06, plus any spin–orbit shift, lined up by the atoms' potentials in each slab's middle, and followed to the interface along any field there. The spin–orbit shifts of GeSb₂Te₄ are HSE06's own, on that build. They're how far the whole zone's edges move, against the mean potential, when the coupling is turned on.", "check_against_measurements": {"summary": "The barriers were compared with published measurements on 249 pairs, whatever face was measured and with a pair's two barriers related by its measured gap, and were 0.45 eV off for electrons and 0.53 for holes (root mean square), with the largest misses on wide gaps. Their differences between two substrates under one metal beat predicting none, though for electrons only narrowly without the gaps of over 5 eV, but those between two metals on one substrate didn't: they were 0.44 eV off against 0.38, though 70% of those measured at 0.2 eV or more had the right sign. The works were compared with those of 62 pairs, mostly from liquid drops on ceramics or glass and then raised by 28% (the median by which the solid metals' calculated surface energies exceed their liquids' measured surface tensions), and were 0.76 J/m² too high on average, most of all on nitrides, SiC and diamond, and their differences were worse than predicting none (1.04 against 0.54 J/m²). The dipole is unchecked. Where two metals' barriers were calculated to differ by 0.65 eV or more, the measured difference was typically a third of that, so a ranking of metals is the calculation's, and may not hold in real contacts. The 25 electron barriers that were calculated at 0.6 eV or less, with 1.5 eV or more for holes, were 0.5 eV too low on average. About a fifth of the library was added after this comparison: most of its magnets, ordered alloys and semimetals, every crystal of over 24 atoms, and those with Pr, Nd or a noble gas. Eleven electron barriers with those metals, seven of them Cr's, were then 0.77 eV off, or 0.43 without Cr on BN, which was 2.2 eV too low. Three more were stopped unfinished.", "properties": {"electron barrier": {"bar": "missed, with an error in a change of substrate of 0.63 eV, against a bar of 0.40 and 1.31 for predicting no change", "least_change_taken_as_resolved": "0.65 eV"}, "hole barrier": {"bar": "missed, with an error in a change of substrate of 0.80 eV, against a bar of 0.40 and 1.71 for predicting no change", "least_change_taken_as_resolved": "0.8 eV"}}, "failed": {"a barrier's change between two metals on one substrate": "an error of 0.44 eV, against a bar of 0.40 and 0.38 for predicting no change", "work of separation": "an error in a change of 1.04 J/m², against a bar of 0.45 and 0.54 for predicting no change"}}, "known_limit": "Against measurements of liquid metals on crystals with a gap, this method's works of separation did worse than predicting no change. They are those of ideal, clean faces, and can be many times the measured ones, above all on diamond, SiC and nitrides. Our DFT code often warns that a k-mesh, which is shifted off Γ, lacks the crystal's symmetry. For 107 bulk crystals with that warning, the HSE06 gaps were within 0.1 eV of VASP's. Its effect on the slabs is untested.", "warnings": ["GeSb₂Te₄ is a small ordered cell, which stands for a crystal whose mixed atoms are usually disordered. Its gap and band edges may differ from a random one's by a few tenths of an eV.", "Nothing tests how far the two crystals would react in time, or whether this interface could be grown. Other faces, endings or oxygen contents can give very different values."], "caution": "Some of these results are doubtful; see the notes after them.", "substrate": {"formula": "GeSb2Te4", "space_group": "R-3m", "lattice_lengths_A": [4.26, 4.26, 41.25], "face": "(0001)", "cells_in_the_ending": 1, "outer_planes_before_relaxing": "Te, Sb at 1.7 Å", "on_the_relaxed_bare_face": "each element's outermost atom lies at a depth of 0.0 Å for Te, 1.7 Å for Sb and 5.4 Å for Ge", "hse06_gap_eV": 0.12, "r2scan_rvv10_gap_without_spin_orbit_coupling_eV": 0.31, "spin_orbit_coupling_included": true, "bare_ionisation_energy_eV": 4.57, "bare_electron_affinity_eV": 4.44}, "film": {"formula": "Co2AlSi2", "space_group": "P-3m1", "lattice_lengths_A": [3.884, 3.884, 4.58], "face": "(01-11)", "cells_in_the_ending": 1, "outer_planes_before_relaxing": "Si, Co at 0.4 Å, Al at 0.9 Å, Co at 1.3 Å", "on_the_relaxed_bare_face": "each element's outermost atom lies at a depth of 0.0 Å for Si, 0.2 Å for Co and 0.2 Å for Al", "note": "The lattice lengths are the unstrained crystal's, and the bare levels the strained film's.", "bare_work_function_eV": 4.71}, "fit": "5 cells of Co₂AlSi₂(01-11) on 7 of GeSb₂Te₄(0001), with [5-4-13] along [41-50], in 110.0 Å² and 223 atoms; the film is strained by +0.5% and −0.8% in the plane and +0.3% along its normal", "values": {"electron_barrier_eV": 0.06, "hole_barrier_eV": 0.07, "work_of_separation_J_per_m2": 0.83, "shortest_distance_across_A": 2.51, "interface_dipole_eV": 0.21}, "standard_errors": {"electron_barrier_eV": 0.2, "hole_barrier_eV": 0.2, "interface_dipole_eV": 0.2}, "definitions": {"electron_barrier_eV": "The substrate's conduction edge less the Fermi level.", "hole_barrier_eV": "The Fermi level less the substrate's valence edge.", "work_of_separation_J_per_m2": "The energy to part the interface into two relaxed slabs, with the film still strained.", "shortest_distance_across_A": "The shortest distance between an atom of the substrate and one of the film.", "interface_dipole_eV": "How far joining raises the film's levels against the substrate's, from where a common vacuum level puts them.", "standard_errors": "Rough allowances for tied endings, a field in a slab, charge in r²SCAN's bands or a semimetal's gap on the k-mesh. They aren't statistical, and leave out the method's own error."}, "search": ["the learned potential PET-MAD, with D3's dispersion, relaxed 32 placings, and has a work of separation of 0.99 J/m² for this one", "GeSb₂Te₄ ends, before relaxing and in one cell of its face, in Te, Sb at 1.7 Å", "Co₂AlSi₂ ends, before relaxing and in one cell of its face, in Si, Co at 0.4 Å, Al at 0.9 Å, Co at 1.3 Å"], "other_endings": [], "bonding": "shortest distance across 2.51 Å (Co–Te, the film's atom first); contacts within 1.17 times their covalent radii and 0.7 Å of both atoms' shortest: Co–Te 7.3 per nm² at 2.51–2.67 Å, Si–Te 3.6 per nm² at 2.67–2.88 Å, Al–Te 1.8 per nm² at 2.84–2.91 Å", "structure": {"cell_A": [[-2.13, 11.067, 0.0], [-8.52, -7.378, 0.0], [0.0, 0.0, 51.84]], "symbols": "Te Sb Te Ge Te Sb Te Te Sb Te Ge Te Sb Te Te Sb Te Ge Te Sb Te Te Sb Te Ge Te Sb Te Te Sb Te Ge Te Sb Te Te Sb Te Ge Te Sb Te Te Sb Te Ge Te Sb Te Te Sb Te Ge Te Sb Te Te Sb Te Ge Te Sb Te Te Sb Te Ge Te Sb Te Te Sb Te Ge Te Sb Te Te Sb Te Ge Te Sb Te Te Sb Te Ge Te Sb Te Te Sb Te Ge Te Sb Te Si Co Al Co Si Si Co Al Co Si Si Co Al Co Si Si Co Al Co Si Si Co Al Co Si Si Co Al Co Si Si Co Al Co Si Si Co Al Co Si Si Co Al Co Si Si Co Al Co Si Si Co Al Co Si Si Co Al Co Si Si Co Al Co Si Si Co Al Co Si Si Co Al Co Si Si Co Al Co Si Si Co Al Co Si Si Co Al Co Si Si Co Al Co Si Si Co Al Co Si Si Co Al Co Si Si Co Al Co Si Si Co Al Co Si Si Co Al Co Si Si Co Al Co Si", "substrate_atoms": 98, "positions_from_the_learned_potential_A": [[-6.39, -1.23, 6.5], [-4.25, -2.46, 8.2], [-6.39, -3.69, 10.21], [-6.39, -1.23, 11.87], [-4.26, -2.46, 13.56], [-4.26, -0.0, 15.57], [-6.39, -1.23, 17.27], [-4.26, -2.46, 20.22], [-6.39, -3.69, 21.92], [-6.39, -1.23, 23.93], [-4.26, -2.46, 25.62], [-4.3, -0.07, 27.29], [-6.58, -1.43, 29.32], [-4.32, -2.63, 31.04], [-8.52, 2.46, 6.5], [-6.38, 1.23, 8.2], [-8.52, 0.0, 10.21], [-8.52, 2.46, 11.87], [-6.39, 1.23, 13.56], [-6.39, 3.69, 15.57], [-8.52, 2.46, 17.27], [-6.39, 1.23, 20.22], [-8.52, 0.0, 21.92], [-8.52, 2.46, 23.93], [-6.39, 1.23, 25.62], [-6.34, 3.69, 27.18], [-8.42, 2.57, 29.27], [-6.36, 1.08, 30.91], [-4.26, 2.46, 6.5], [-2.12, 1.23, 8.2], [-4.26, 0.0, 10.21], [-4.26, 2.46, 11.87], [-2.13, 1.23, 13.56], [-2.13, 3.69, 15.57], [-4.26, 2.46, 17.27], [-2.13, 1.23, 20.22], [-4.26, 0.0, 21.92], [-4.26, 2.46, 23.93], [-2.13, 1.23, 25.62], [-2.07, 3.7, 27.35], [-4.32, 2.39, 29.14], [-2.1, 1.3, 30.9], [-6.39, 6.15, 6.5], [-4.25, 4.92, 8.2], [-6.39, 3.69, 10.21], [-6.39, 6.15, 11.87], [-4.26, 4.92, 13.56], [-4.26, 7.38, 15.57], [-6.39, 6.15, 17.27], [-4.26, 4.92, 20.22], [-6.39, 3.69, 21.92], [-6.39, 6.15, 23.93], [-4.26, 4.92, 25.62], [-4.29, 7.26, 27.43], [-6.59, 6.01, 29.19], [-4.42, 4.81, 30.95], [-8.52, -4.92, 6.5], [-8.51, 4.92, 8.2], [-8.52, -7.38, 10.21], [-8.52, -4.92, 11.87], [-8.52, 4.92, 13.56], [-6.39, -3.69, 15.57], [-8.52, -4.92, 17.27], [-8.52, 4.92, 20.22], [-10.65, 3.69, 21.92], [-8.52, -4.92, 23.93], [-8.52, 4.92, 25.62], [-6.35, -3.7, 27.18], [-8.46, -4.71, 29.29], [-8.6, 5.44, 31.75], [-2.13, 6.15, 6.5], [-8.51, -2.46, 8.2], [-2.13, 3.69, 10.21], [-2.13, 6.15, 11.87], [-8.52, -2.46, 13.56], [-8.52, -0.0, 15.57], [-2.13, 6.15, 17.27], [-8.52, -2.46, 20.22], [-2.13, 3.69, 21.92], [-2.13, 6.15, 23.93], [-8.52, -2.46, 25.62], [-8.52, 0.08, 27.4], [-2.15, 6.18, 29.4], [-8.96, -2.35, 31.78], [-2.13, -1.23, 6.5], [-2.12, 8.61, 8.2], [-4.26, 7.38, 10.21], [-2.13, -1.23, 11.87], [-2.13, 8.61, 13.56], [-0.0, -0.0, 15.57], [-2.13, -1.23, 17.27], [-2.13, 8.61, 20.22], [-4.26, 7.38, 21.92], [-2.13, -1.23, 23.93], [-2.13, 8.61, 25.62], [-8.52, -7.27, 27.41], [-2.09, -1.18, 29.27], [-2.02, 8.8, 30.98], [-6.1, 5.46, 45.34], [-4.35, -3.36, 45.08], [-4.17, 7.14, 44.94], [-2.45, -1.71, 44.23], [-5.72, -4.54, 43.82], [-3.87, -2.94, 42.88], [-3.72, 7.52, 42.47], [-1.93, -1.26, 42.0], [-5.23, -4.12, 41.52], [-5.08, 6.35, 41.15], [-3.24, 7.94, 40.16], [-6.48, 5.13, 39.76], [-4.68, -3.64, 39.3], [-4.59, 6.76, 38.82], [-2.73, -1.96, 38.43], [-6.0, 5.54, 37.45], [-4.15, -3.17, 37.05], [-4.04, 7.25, 36.6], [-2.24, -1.53, 36.13], [-5.47, -4.37, 35.7], [-3.68, -2.74, 34.76], [-3.52, 7.7, 34.38], [-9.86, -0.33, 33.78], [-4.99, -3.93, 33.32], [-4.94, 6.47, 33.25], [-0.99, -0.44, 45.34], [-1.37, 1.81, 45.08], [-7.57, -6.15, 44.94], [-7.99, -3.92, 44.23], [-2.74, 0.62, 43.82], [-0.89, 2.23, 42.88], [-7.13, -5.76, 42.47], [-7.47, -3.47, 42.0], [-2.25, 1.05, 41.52], [-8.49, -6.93, 41.15], [-6.64, -5.34, 40.16], [-1.37, -0.78, 39.76], [-1.7, 1.52, 39.3], [-8.0, -6.52, 38.82], [-8.27, -4.17, 38.43], [-0.89, -0.36, 37.45], [-1.15, 1.99, 37.05], [-7.44, -6.04, 36.59], [-7.77, -3.75, 36.11], [-2.52, 0.82, 35.69], [-0.66, 2.39, 34.77], [-6.9, -5.56, 34.35], [-6.79, 4.76, 33.75], [-2.02, 1.23, 33.38], [-8.39, -6.88, 33.29], [-6.53, -2.65, 45.34], [-6.91, -0.41, 45.08], [-4.59, -0.98, 44.94], [-5.01, 1.24, 44.23], [-8.28, -1.59, 43.82], [-6.43, 0.01, 42.88], [-4.15, -0.6, 42.47], [-4.49, 1.69, 42.0], [-7.79, -1.17, 41.52], [-5.5, -1.77, 41.15], [-3.66, -0.17, 40.16], [-6.91, -2.99, 39.76], [-7.24, -0.69, 39.3], [-5.02, -1.35, 38.82], [-5.28, 0.99, 38.43], [-6.43, -2.57, 37.45], [-6.69, -0.22, 37.07], [-4.46, -0.86, 36.6], [-4.79, 1.43, 36.12], [-8.06, -1.4, 35.74], [-6.23, 0.23, 34.8], [-3.94, -0.4, 34.38], [-1.82, -1.15, 33.7], [-7.58, -0.99, 33.52], [-5.4, -1.58, 33.26], [-3.54, 2.51, 45.34], [-3.93, 4.76, 45.08], [-1.61, 4.18, 44.94], [-2.02, 6.41, 44.23], [-5.3, 3.57, 43.82], [-3.45, 5.18, 42.88], [-1.16, 4.57, 42.47], [-1.5, 6.86, 42.0], [-4.8, 4.0, 41.52], [-2.52, 3.4, 41.15], [-9.2, -2.38, 40.16], [-3.93, 2.17, 39.76], [-4.26, 4.47, 39.3], [-2.03, 3.81, 38.82], [-2.3, 6.16, 38.43], [-3.44, 2.59, 37.45], [-3.71, 4.94, 37.06], [-1.48, 4.29, 36.59], [-1.81, 6.57, 36.12], [-5.04, 3.75, 35.69], [-3.24, 5.38, 34.78], [-0.95, 4.75, 34.36], [-7.2, -3.28, 33.84], [-4.53, 4.18, 33.4], [-2.44, 3.44, 33.35], [-9.08, 0.3, 45.34], [-9.47, 2.55, 45.08], [-7.15, 1.97, 44.94], [-7.56, 4.19, 44.23], [-2.32, 8.74, 43.82], [-8.98, 2.96, 42.88], [-6.7, 2.36, 42.47], [-7.04, 4.64, 42.0], [-1.82, 9.16, 41.52], [-8.06, 1.18, 41.15], [-6.22, 2.78, 40.16], [-9.47, -0.04, 39.76], [-9.8, 2.26, 39.3], [-7.57, 1.6, 38.82], [-7.84, 3.94, 38.43], [-8.99, 0.39, 37.45], [-9.25, 2.73, 37.05], [-7.0, 2.1, 36.62], [-7.36, 4.39, 36.11], [-2.1, 8.94, 35.7], [-8.75, 3.12, 34.77], [-6.49, 2.54, 34.41], [-4.41, 1.76, 33.57], [-10.14, 1.97, 33.38], [-7.92, 1.29, 33.25]], "relaxed_positions_A": [[-6.39, -1.23, 6.5], [-4.25, -2.46, 8.2], [-6.39, -3.69, 10.21], [-6.39, -1.23, 11.87], [-4.26, -2.46, 13.56], [-4.26, 0.0, 15.57], [-6.39, -1.23, 17.27], [-4.26, -2.46, 20.22], [-6.39, -3.69, 21.92], [-6.39, -1.23, 23.93], [-4.26, -2.46, 25.62], [-4.22, 0.0, 27.19], [-6.42, -1.54, 29.3], [-4.32, -2.63, 31.17], [-8.52, 2.46, 6.5], [-6.38, 1.23, 8.2], [-8.52, 0.0, 10.21], [-8.52, 2.46, 11.87], [-6.39, 1.23, 13.56], [-6.39, 3.69, 15.57], [-8.52, 2.46, 17.27], [-6.39, 1.23, 20.22], [-8.52, 0.0, 21.92], [-8.52, 2.46, 23.93], [-6.39, 1.23, 25.62], [-6.32, 3.65, 27.14], [-8.36, 2.66, 29.26], [-6.54, 1.03, 31.01], [-4.26, 2.46, 6.5], [-2.12, 1.23, 8.2], [-4.26, 0.0, 10.21], [-4.26, 2.46, 11.87], [-2.13, 1.23, 13.56], [-2.13, 3.69, 15.57], [-4.26, 2.46, 17.27], [-2.13, 1.23, 20.22], [-4.26, 0.0, 21.92], [-4.26, 2.46, 23.93], [-2.13, 1.23, 25.62], [-2.14, 3.75, 27.38], [-4.29, 2.31, 29.33], [-2.07, 1.39, 31.01], [-6.39, 6.15, 6.5], [-4.25, 4.92, 8.2], [-6.39, 3.69, 10.21], [-6.39, 6.15, 11.87], [-4.26, 4.92, 13.56], [-4.26, 7.38, 15.57], [-6.39, 6.15, 17.27], [-4.26, 4.92, 20.22], [-6.39, 3.69, 21.92], [-6.39, 6.15, 23.93], [-4.26, 4.92, 25.62], [-4.3, 7.36, 27.35], [-6.97, 5.32, 29.53], [-4.55, 4.73, 31.04], [-8.52, -4.92, 6.5], [-8.51, 4.92, 8.2], [-8.52, -7.38, 10.21], [-8.52, -4.92, 11.87], [-8.52, 4.92, 13.56], [-6.39, -3.69, 15.57], [-8.52, -4.92, 17.27], [-8.52, 4.92, 20.22], [-10.65, 3.69, 21.92], [-8.52, -4.92, 23.93], [-8.52, 4.92, 25.62], [-6.36, -3.72, 27.18], [-8.17, -3.84, 29.72], [-8.81, 5.69, 31.94], [-2.13, 6.15, 6.5], [-8.51, -2.46, 8.2], [-2.13, 3.69, 10.21], [-2.13, 6.15, 11.87], [-8.52, -2.46, 13.56], [-8.52, 0.0, 15.57], [-2.13, 6.15, 17.27], [-8.52, -2.46, 20.22], [-2.13, 3.69, 21.92], [-2.13, 6.15, 23.93], [-8.52, -2.46, 25.62], [-8.54, -0.08, 27.29], [-2.22, 6.27, 28.99], [-9.32, -2.16, 31.96], [-2.13, -1.23, 6.5], [-2.12, 8.61, 8.2], [-4.26, 7.38, 10.21], [-2.13, -1.23, 11.87], [-2.13, 8.61, 13.56], [0.0, 0.0, 15.57], [-2.13, -1.23, 17.27], [-2.13, 8.61, 20.22], [-4.26, 7.38, 21.92], [-2.13, -1.23, 23.93], [-2.13, 8.61, 25.62], [-8.54, -7.33, 27.36], [-1.99, -1.02, 29.38], [-1.97, 8.97, 31.05], [-6.18, 5.54, 45.5], [-4.44, -3.28, 45.24], [-4.25, 7.21, 45.1], [-2.53, -1.64, 44.39], [-5.8, -4.47, 43.98], [-3.95, -2.87, 43.04], [-3.8, 7.59, 42.63], [-2.01, -1.19, 42.16], [-5.31, -4.05, 41.68], [-5.16, 6.42, 41.31], [-3.32, 8.02, 40.32], [-6.57, 5.2, 39.92], [-4.77, -3.57, 39.46], [-4.67, 6.84, 38.98], [-2.81, -1.89, 38.59], [-6.08, 5.6, 37.6], [-4.23, -3.11, 37.2], [-4.12, 7.31, 36.75], [-2.32, -1.47, 36.26], [-5.57, -4.31, 35.88], [-3.79, -2.67, 34.91], [-3.62, 7.77, 34.51], [-9.94, -0.23, 33.95], [-5.07, -3.87, 33.41], [-5.0, 6.52, 33.41], [-1.07, -0.37, 45.5], [-1.45, 1.88, 45.24], [-7.66, -6.07, 45.1], [-8.07, -3.85, 44.39], [-2.82, 0.7, 43.98], [-0.97, 2.3, 43.04], [-7.21, -5.69, 42.63], [-7.55, -3.4, 42.16], [-2.33, 1.12, 41.68], [-8.57, -6.86, 41.31], [-6.73, -5.26, 40.32], [-1.45, -0.7, 39.92], [-1.78, 1.59, 39.46], [-8.08, -6.45, 38.98], [-8.35, -4.1, 38.59], [-0.98, -0.29, 37.6], [-1.24, 2.05, 37.2], [-7.52, -5.97, 36.75], [-7.85, -3.68, 36.25], [-2.6, 0.87, 35.84], [-0.76, 2.45, 34.93], [-6.97, -5.5, 34.5], [-6.87, 4.84, 33.93], [-2.11, 1.3, 33.52], [-8.49, -6.81, 33.46], [-6.61, -2.58, 45.5], [-6.99, -0.33, 45.24], [-4.67, -0.91, 45.1], [-5.09, 1.31, 44.39], [-8.36, -1.52, 43.98], [-6.51, 0.08, 43.04], [-4.23, -0.52, 42.63], [-4.57, 1.77, 42.16], [-7.87, -1.1, 41.68], [-5.58, -1.7, 41.31], [-3.74, -0.1, 40.32], [-6.99, -2.92, 39.92], [-7.32, -0.62, 39.46], [-5.1, -1.28, 38.98], [-5.37, 1.07, 38.59], [-6.52, -2.51, 37.61], [-6.78, -0.16, 37.22], [-4.54, -0.8, 36.76], [-4.88, 1.49, 36.26], [-8.14, -1.33, 35.88], [-6.32, 0.26, 34.93], [-4.04, -0.34, 34.54], [-1.92, -1.09, 33.81], [-7.67, -0.93, 33.59], [-5.44, -1.51, 33.31], [-3.62, 2.58, 45.5], [-4.01, 4.83, 45.24], [-1.69, 4.26, 45.1], [-2.1, 6.48, 44.39], [-5.38, 3.65, 43.98], [-3.53, 5.25, 43.04], [-1.25, 4.64, 42.63], [-1.59, 6.93, 42.16], [-4.89, 4.07, 41.68], [-2.6, 3.47, 41.31], [-9.28, -2.31, 40.32], [-4.01, 2.25, 39.92], [-4.34, 4.54, 39.46], [-2.12, 3.88, 38.98], [-2.38, 6.23, 38.59], [-3.53, 2.65, 37.6], [-3.8, 5.01, 37.21], [-1.56, 4.36, 36.74], [-1.9, 6.64, 36.26], [-5.13, 3.81, 35.85], [-3.33, 5.43, 34.94], [-1.01, 4.81, 34.49], [-7.27, -3.19, 33.99], [-4.63, 4.24, 33.54], [-2.52, 3.51, 33.51], [-9.16, 0.37, 45.5], [-9.55, 2.62, 45.24], [-7.23, 2.04, 45.1], [-7.64, 4.27, 44.39], [-2.4, 8.81, 43.98], [-9.06, 3.04, 43.04], [-6.78, 2.43, 42.63], [-7.12, 4.72, 42.16], [-1.9, 9.23, 41.68], [-8.14, 1.26, 41.31], [-6.3, 2.85, 40.32], [-9.55, 0.03, 39.92], [-9.88, 2.33, 39.46], [-7.65, 1.67, 38.98], [-7.92, 4.02, 38.59], [-9.08, 0.45, 37.6], [-9.34, 2.79, 37.2], [-7.09, 2.15, 36.76], [-7.43, 4.44, 36.26], [-2.19, 9.01, 35.84], [-8.84, 3.18, 34.91], [-6.58, 2.59, 34.55], [-4.49, 1.83, 33.73], [-10.22, 2.06, 33.51], [-7.98, 1.37, 33.37]], "largest_force_eV_per_A": 0.066}, "notes_on_the_results": {"warnings": ["Spin–orbit coupling may close or invert GeSb₂Te₄'s gap, so its edges may be out by a few tenths of an eV.", "The Fermi level has reached r²SCAN's own valence band, whose carriers hold it back, so the barriers are less sure. The edges are read just behind the relaxed atoms.", "The joined cell has rearranged, moving an atom of Te in GeSb₂Te₄ by 1.3 Å, and another search could end elsewhere.", "The comparison with measurements had no search of the whole zone, and took every spin–orbit shift from r²SCAN, so it doesn't test how the edges of GeSb₂Te₄ are found here."]}, "run_times": ["structure search with the learned potential PET-MAD and D3 (223 atoms): 656 s on 16 vCPUs (AMD EPYC).", "r²SCAN+rVV10 potentials and edges of a bulk crystal in our DFT code (7 atoms): 18 s on 16 vCPUs (Intel Xeon).", "HSE06 band edges of a bulk crystal in our DFT code (7 atoms): 31 s on 16 vCPUs (AMD EPYC).", "r²SCAN+rVV10 relaxation of a slab in our DFT code, 3 runs (98 to 223 atoms): 134 to 2,786 s each on 16 vCPUs (Intel Xeon).", "r²SCAN+rVV10 single point of a slab in our DFT code (223 atoms): 450 s on 60 vCPUs (AMD EPYC).", "r²SCAN+rVV10 single point of a slab in our DFT code, 2 runs (98 to 125 atoms): 118 to 363 s each on 16 vCPUs (Intel Xeon).", "HSE06 band edges of GeSb₂Te₄, at listed points and over the zone, in our DFT code (7 atoms): 35 s on 16 vCPUs (Intel Xeon).", "HSE06 band edges of GeSb₂Te₄ over the zone, without and with spin–orbit coupling, each started from r²SCAN, in our DFT code (7 atoms): 131 s on 16 vCPUs (Intel Xeon)."]}